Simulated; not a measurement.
{"series": "The slip by 1/3[2 -1 -1 0] on (0 1 -1 1) in AlB2-type crystals", "what_changes": "the crystal", "about": "These values are gathered from the members' own records, and the series may have further members that aren't given here. A pair of members is compared in the methods that have both. The methods disagree on it if two put it in opposite orders, each by more than any stated margin, and it's otherwise too close to tell if one is within that margin. Signs are counted likewise. A percentage is null where the mean size is within the margin. Agreement between methods doesn't show that they're right.", "quantities": [{"quantity": "the highest energy on the straight path, in mJ/m²", "methods_and_checks": ["r²SCAN relaxed a member in the DFT code, with plane waves and PAW, and any other functional is a single point on that structure, scaled to its own volume but for HSE06 and TASK. The energy of slip hasn't been checked against measurements."], "members": [{"member": "TiB2", "r2SCAN": 4757.0, "PBEsol": 4951.0, "RPBE": 4437.0, "LDA": 5151.0}, {"member": "ZrB2", "r2SCAN": 4112.0, "PBEsol": 4322.0, "RPBE": 3890.0, "LDA": 4441.0}, {"member": "HfB2", "r2SCAN": 4202.0, "PBEsol": 4377.0, "RPBE": 3870.0, "LDA": 4551.0}], "agreement": {"margin": 5.0, "all methods": {"on_each_member's_sign": {"agree": 3, "disagree": 0}, "on_each_pair's_order": {"agree": 2, "disagree": 1}}, "PBEsol against r2SCAN": {"on_each_member's_sign": {"agree": 3, "disagree": 0}, "on_each_pair's_order": {"agree": 3, "disagree": 0}, "mean_difference": 193.0, "mean_absolute_difference_as_percent_of_the_mean_size": 4.4, "mean_absolute_difference_in_changes_between_members_as_percent_of_their_mean_size": 5.4}, "RPBE against r2SCAN": {"on_each_member's_sign": {"agree": 3, "disagree": 0}, "on_each_pair's_order": {"agree": 2, "disagree": 1}, "mean_difference": -291.0, "mean_absolute_difference_as_percent_of_the_mean_size": 6.7, "mean_absolute_difference_in_changes_between_members_as_percent_of_their_mean_size": 17.1}, "LDA against r2SCAN": {"on_each_member's_sign": {"agree": 3, "disagree": 0}, "on_each_pair's_order": {"agree": 3, "disagree": 0}, "mean_difference": 357.0, "mean_absolute_difference_as_percent_of_the_mean_size": 8.2, "mean_absolute_difference_in_changes_between_members_as_percent_of_their_mean_size": 10.1}}}]}